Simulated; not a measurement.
{"series": "Pairs of a vacancy of Al with a defect on a site of Al in wurtzite AlN, at the charge -2", "what_changes": "the partner", "about": "These values are gathered from the members' own records, and the series may have further members that aren't given here. A pair of members is compared in the methods that have both. The methods disagree on it if two put it in opposite orders, each by more than any stated margin, and it's otherwise too close to tell if one is within that margin. Signs are counted likewise. A percentage is null where the mean size is within the margin. Agreement between methods doesn't show that they're right.", "quantities": [{"quantity": "the relaxation volume with the Fermi level tied to the valence band's edge, in Å³", "methods_and_checks": ["Plane-wave PAW DFT, from supercells' stresses, with each method on its own lattice. Against measurements, and as a share of their mean size, HSE06 missed the volumes of 12 dopants in Si, Ge, GaAs and diamond by 20% on average, the pressure shifts of 16 levels in Si, Ge, GaAs and InP by 19%, and the traceless dipoles of 6 defects in Si and diamond by 26%, with every clear sign right. Most of those levels' shifts are largely the band's own. No other host was checked, and so no oxide or nitride."], "members": [{"member": "B on a site of Al", "HSE06": -4.5, "DD-r²SCAN": -4.4, "r²SCAN": -4.9}, {"member": "Be on a site of Al", "note": "In the search this pair lay above its separated parts at every Fermi level, so it isn't bound, and would last only while they can't move.", "HSE06": 1.2, "DD-r²SCAN": 1.3, "r²SCAN": 0.6}, {"member": "Ge on a site of Al", "HSE06": 5.9, "DD-r²SCAN": 5.6, "r²SCAN": 5.5}, {"member": "Hf on a site of Al", "HSE06": 10.3, "DD-r²SCAN": 10.2, "r²SCAN": 9.9}, {"member": "Mg on a site of Al", "note": "In the search this pair lay above its separated parts at every Fermi level, so it isn't bound, and would last only while they can't move.", "HSE06": 9.8, "DD-r²SCAN": 9.6, "r²SCAN": 9.1}, {"member": "Sc on a site of Al", "HSE06": 11.3, "DD-r²SCAN": 11.2, "r²SCAN": 10.8}, {"member": "Si on a site of Al", "HSE06": 1.9, "DD-r²SCAN": 1.8, "r²SCAN": 1.5}, {"member": "Y on a site of Al", "HSE06": 13.8, "DD-r²SCAN": 13.7, "r²SCAN": 13.6}, {"member": "Zn on a site of Al", "note": "In the search this pair lay above its separated parts at every Fermi level, so it isn't bound, and would last only while they can't move.", "HSE06": 8.9, "DD-r²SCAN": 8.7, "r²SCAN": 8.0}, {"member": "Zr on a site of Al", "HSE06": 10.8, "DD-r²SCAN": 10.9, "r²SCAN": 10.8}], "agreement": {"margin": 0.7, "all methods": {"on_each_member's_sign": {"agree": 9, "disagree": 0, "too_close_to_tell": 1}, "on_each_pair's_order": {"agree": 41, "disagree": 0, "too_close_to_tell": 4}}, "DD-r²SCAN against HSE06": {"on_each_member's_sign": {"agree": 10, "disagree": 0}, "on_each_pair's_order": {"agree": 41, "disagree": 0, "too_close_to_tell": 4}, "mean_difference": -0.08, "mean_absolute_difference_as_percent_of_the_mean_size": 1.8, "mean_absolute_difference_in_changes_between_members_as_percent_of_their_mean_size": 2.4}, "r²SCAN against HSE06": {"on_each_member's_sign": {"agree": 9, "disagree": 0, "too_close_to_tell": 1}, "on_each_pair's_order": {"agree": 41, "disagree": 0, "too_close_to_tell": 4}, "mean_difference": -0.45, "mean_absolute_difference_as_percent_of_the_mean_size": 5.7, "mean_absolute_difference_in_changes_between_members_as_percent_of_their_mean_size": 4.4}}}]}